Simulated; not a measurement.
{"series": "On CoCl₂(10-14), one Co atom takes one N₂H₄ after another", "what_changes": "their number", "about": "These values are gathered from the members' own records, and the series may have further members that aren't given here. A pair of members is compared in the methods that have both. The methods disagree on it if two put it in opposite orders, each by more than any stated margin, and it's otherwise too close to tell if one is within that margin. Signs are counted likewise. A percentage is null where the mean size is within the margin. Agreement between methods doesn't show that they're right.", "quantities": [{"quantity": "the energy to take up the last ligand, in eV", "methods_and_checks": ["A model of a step in thermal atomic layer etching. Materials and reagents are varied systematically, so this pair needn't be a known or workable etch. Each value is the energy of its equation's right side less the left, so a large positive one is a very unfavourable step. What isn't in square brackets is a gas. Each gas is the one written molecule, though some would condense or form dimers, as those of Al and Ga do strongly. Plane-wave PAW DFT, with no zero-point terms. Learned potentials proposed the structures, r²SCAN+rVV10 converged them, and any other method is a single point on those. RPBE has no dispersion term, so can put a state that dispersion binds, as it does a large adsorbed molecule, far too high. This sort of step hasn't been checked against measurements on surfaces. With two or more ligands on the atom, one search alone can miss a far lower form. "], "members": [{"member": "1", "note": "[surface] + N₂H₄ → [Co with 1 N₂H₄]. With 1 N₂H₄, 1 of the surface's own Cl has gone to a new site, and that state's energy includes this, on which the methods can differ much. HSE06-D3(BJ), RPBE and rev-vdW-DF2 are less sure here.", "r²SCAN+rVV10": -1.4, "HSE06-D3(BJ)": -1.21, "rev-vdW-DF2": -1.39}, {"member": "2", "note": "[Co with 1 N₂H₄] + N₂H₄ → [Co with 2 N₂H₄]. With 1 N₂H₄, 1 of the surface's own Cl has gone to a new site, and that state's energy includes this, on which the methods can differ much. With 2 N₂H₄, 1 of the surface's own Cl has gone to a new site, and that state's energy includes this, on which the methods can differ much. HSE06-D3(BJ), RPBE and rev-vdW-DF2 are less sure here.", "r²SCAN+rVV10": -1.54, "HSE06-D3(BJ)": -1.45, "rev-vdW-DF2": -1.32, "RPBE": -0.76}]}, {"quantity": "the energy for the atom to leave with its ligands, in eV", "methods_and_checks": ["A model of a step in thermal atomic layer etching. Materials and reagents are varied systematically, so this pair needn't be a known or workable etch. Each value is the energy of its equation's right side less the left, so a large positive one is a very unfavourable step. What isn't in square brackets is a gas. Each gas is the one written molecule, though some would condense or form dimers, as those of Al and Ga do strongly. Plane-wave PAW DFT, with no zero-point terms. Learned potentials proposed the structures, r²SCAN+rVV10 converged them, and any other method is a single point on those. RPBE has no dispersion term, so can put a state that dispersion binds, as it does a large adsorbed molecule, far too high. This sort of step hasn't been checked against measurements on surfaces. With two or more ligands on the atom, one search alone can miss a far lower form. "], "members": [{"member": "1", "note": "[Co with 1 N₂H₄] → [vacancy] + CoCl₂(N₂H₄). With 1 N₂H₄, 1 of the surface's own Cl has gone to a new site, and that state's energy includes this, on which the methods can differ much. HSE06-D3(BJ), RPBE and rev-vdW-DF2 are less sure here.", "r²SCAN+rVV10": 2.92, "HSE06-D3(BJ)": 2.96, "rev-vdW-DF2": 2.31}, {"member": "2", "note": "[Co with 2 N₂H₄] → [vacancy] + CoCl₂(N₂H₄)₂. With 2 N₂H₄, 1 of the surface's own Cl has gone to a new site, and that state's energy includes this, on which the methods can differ much. In r²SCAN+rVV10 another spin of CoCl₂(N₂H₄)₂ lies within 0.3 eV, which the other methods didn't calculate and may prefer. HSE06-D3(BJ), RPBE and rev-vdW-DF2 are less sure here.", "r²SCAN+rVV10": 3.11, "HSE06-D3(BJ)": 3.18, "rev-vdW-DF2": 2.49, "RPBE": 0.42}]}, {"quantity": "the energy of the whole removal from this site, in eV", "methods_and_checks": ["A model of a step in thermal atomic layer etching. Materials and reagents are varied systematically, so this pair needn't be a known or workable etch. Each value is the energy of its equation's right side less the left, so a large positive one is a very unfavourable step. What isn't in square brackets is a gas. Each gas is the one written molecule, though some would condense or form dimers, as those of Al and Ga do strongly. Plane-wave PAW DFT, with no zero-point terms. Learned potentials proposed the structures, r²SCAN+rVV10 converged them, and any other method is a single point on those. RPBE has no dispersion term, so can put a state that dispersion binds, as it does a large adsorbed molecule, far too high. This sort of step hasn't been checked against measurements on surfaces. With two or more ligands on the atom, one search alone can miss a far lower form. "], "members": [{"member": "1", "note": "[surface] + N₂H₄ → [vacancy] + CoCl₂(N₂H₄). HSE06-D3(BJ), RPBE and rev-vdW-DF2 are less sure here.", "r²SCAN+rVV10": 1.52, "HSE06-D3(BJ)": 1.75, "rev-vdW-DF2": 0.92, "RPBE": -0.04, "ωB97M-V": 1.86}, {"member": "2", "note": "[surface] + 2 N₂H₄ → [vacancy] + CoCl₂(N₂H₄)₂. In r²SCAN+rVV10 another spin of CoCl₂(N₂H₄)₂ lies within 0.3 eV, which the other methods didn't calculate and may prefer. HSE06-D3(BJ), RPBE and rev-vdW-DF2 are less sure here.", "r²SCAN+rVV10": 0.17, "rev-vdW-DF2": -0.22, "RPBE": -0.85, "ωB97M-V": 0.61}]}, {"quantity": "the energy of the whole removal from the bulk crystal, in eV", "methods_and_checks": ["A model of a step in thermal atomic layer etching. Materials and reagents are varied systematically, so this pair needn't be a known or workable etch. Each value is the energy of its equation's right side less the left, so a large positive one is a very unfavourable step. What isn't in square brackets is a gas. Each gas is the one written molecule, though some would condense or form dimers, as those of Al and Ga do strongly. Plane-wave PAW DFT, with no zero-point terms. Learned potentials proposed the structures, r²SCAN+rVV10 converged them, and any other method is a single point on those. RPBE has no dispersion term, so can put a state that dispersion binds, as it does a large adsorbed molecule, far too high. This sort of step hasn't been checked against measurements on surfaces. With two or more ligands on the atom, one search alone can miss a far lower form. "], "members": [{"member": "1", "note": "[Co's share of the crystal] + N₂H₄ → CoCl₂(N₂H₄).", "r²SCAN+rVV10": 0.97, "HSE06-D3(BJ)": 1.08, "rev-vdW-DF2": 0.68, "RPBE": -0.14, "ωB97M-V": 1.13}, {"member": "2", "note": "[Co's share of the crystal] + 2 N₂H₄ → CoCl₂(N₂H₄)₂. In r²SCAN+rVV10 another spin of CoCl₂(N₂H₄)₂ lies within 0.3 eV, which the other methods didn't calculate and may prefer.", "r²SCAN+rVV10": -0.37, "HSE06-D3(BJ)": -0.15, "rev-vdW-DF2": -0.46, "RPBE": -0.96, "ωB97M-V": -0.12}], "agreement": {"margin": 0.03, "all methods but RPBE": {"on_each_member's_sign": {"agree": 2, "disagree": 0}, "on_each_pair's_order": {"agree": 1, "disagree": 0}}, "all methods": {"on_each_member's_sign": {"agree": 1, "disagree": 1}, "on_each_pair's_order": {"agree": 1, "disagree": 0}}, "HSE06-D3(BJ) against r²SCAN+rVV10": {"on_each_member's_sign": {"agree": 2, "disagree": 0}, "on_each_pair's_order": {"agree": 1, "disagree": 0}, "mean_difference": 0.165, "mean_absolute_difference_as_percent_of_the_mean_size": 24.6, "mean_absolute_difference_in_changes_between_members_as_percent_of_their_mean_size": 8.2}, "rev-vdW-DF2 against r²SCAN+rVV10": {"on_each_member's_sign": {"agree": 2, "disagree": 0}, "on_each_pair's_order": {"agree": 1, "disagree": 0}, "mean_difference": -0.19, "mean_absolute_difference_as_percent_of_the_mean_size": 28.4, "mean_absolute_difference_in_changes_between_members_as_percent_of_their_mean_size": 14.9}, "ωB97M-V against r²SCAN+rVV10": {"on_each_member's_sign": {"agree": 2, "disagree": 0}, "on_each_pair's_order": {"agree": 1, "disagree": 0}, "mean_difference": 0.205, "mean_absolute_difference_as_percent_of_the_mean_size": 30.6, "mean_absolute_difference_in_changes_between_members_as_percent_of_their_mean_size": 6.7}, "RPBE against r²SCAN+rVV10": {"on_each_member's_sign": {"agree": 1, "disagree": 1}, "on_each_pair's_order": {"agree": 1, "disagree": 0}, "mean_difference": -0.85, "mean_absolute_difference_as_percent_of_the_mean_size": 126.9, "mean_absolute_difference_in_changes_between_members_as_percent_of_their_mean_size": 38.8}}}]}